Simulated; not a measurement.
{"material": "Pnma Na₂S₅(110) on Pm-3m RbGeI₃(110)", "family": "junctions of semiconductors and insulators", "design": {"substrate": "RbGeI3", "film": "Na2S5", "fit": 1}, "method": "One abrupt interface between two stoichiometric slabs in vacuum, at 0 K, with the film strained to the substrate. Indices are on the axes of each space group's standard setting. Each crystal was relaxed beforehand in r²SCAN+rVV10 in VASP. The learned potential PET-MAD ranked its faces and endings, and with D3 chose the arrangement, and but for magnetic metals and some other magnets set the film's thinning and inner displacements and each slab's far face, which DFT holds as they are. r²SCAN+rVV10 in our DFT code (PAW, 480 eV, dipole correction) relaxed up to 6 Å on each side of the interface, and the same atoms of each slab alone, for up to three pairs of endings. The values are those of the pair with the highest work of separation less the cost of its two cuts, which is the potential's less what the bare slabs gain in DFT. Band edges are those of the unstrained bulk crystals in HSE06, plus any spin–orbit shift from r²SCAN in VASP, lined up by the atoms' potentials in each slab's middle, and followed to the interface along any field there.", "check_against_measurements": {"summary": "The valence offsets were compared with published measurements on 103 pairs, whatever face was measured, and the conduction offsets on 40, many of them derived from measured gaps. They were 0.91 and 0.93 eV off (root mean square). Half of the valence offsets were within 0.38 eV, but 19 missed by over 1 eV, and the worst by 3.9 eV. Sorted afterwards, those with a face that is said to be made neutral by a partly filled plane, or with a warning of a field, did no better than predicting no change, and those with a gap of over 6 eV were about 1.2 eV off. The work and the dipole are unchecked. About a fifth of the library was added after this comparison: most of its magnets, ordered alloys and semimetals, every crystal of over 24 atoms, and those with Pr, Nd or a noble gas.", "properties": {"valence offset": {"bar": "missed, with a mean error in a change of 0.92 eV, against a bar of 0.35 and 1.76 for predicting no change", "least_change_taken_as_resolved": "0.95 eV"}, "conduction offset": {"bar": "missed, with a mean error in a change of 0.70 eV, against a bar of 0.35 and 1.42 for predicting no change", "least_change_taken_as_resolved": "0.95 eV"}}}, "warnings": ["Only those faces of Na₂S₅ that have small cells were tried, so it may have one of lower energy.", "Nothing tests how far the two crystals would react in time, or whether this interface could be grown. Other faces, endings or oxygen contents can give very different values."], "caution": "Some of these results are doubtful; see the notes after them.", "substrate": {"formula": "RbGeI3", "space_group": "Pm-3m", "lattice_lengths_A": [5.826, 5.826, 5.826], "face": "(110)", "cells_in_the_ending": 1, "outer_planes_before_relaxing": "I, RbGeI at 2.1 Å (the cut goes through a plane of I₂, and leaves it partly filled, with I)", "on_the_relaxed_bare_face": "each element's outermost atom lies at a depth of 0.0 Å for I, 1.4 Å for Ge and 2.1 Å for Rb", "hse06_gap_eV": 0.36, "r2scan_rvv10_gap_without_spin_orbit_coupling_eV": 0.33, "spin_orbit_coupling_included": true, "bare_ionisation_energy_eV": 4.83, "bare_electron_affinity_eV": 4.47}, "film": {"formula": "Na2S5", "space_group": "Pnma", "lattice_lengths_A": [7.573, 14.385, 5.74], "face": "(110)", "cells_in_the_ending": 1, "outer_planes_before_relaxing": "NaS, S at 0.9 Å, S₃ at 1.5 Å, Na₂ at 2.2 Å (the cut goes through a plane of NaS₂, and leaves it partly filled, with NaS)", "on_the_relaxed_bare_face": "each element's outermost atom lies at a depth of 0.0 Å for S and 0.3 Å for Na", "note": "The lattice lengths are the unstrained crystal's, and the bare levels the strained film's.", "hse06_gap_eV": 2.78, "r2scan_rvv10_gap_without_spin_orbit_coupling_eV": 1.96, "spin_orbit_coupling_included": false, "bare_ionisation_energy_eV": 5.13, "bare_electron_affinity_eV": 2.35}, "fit": "1 cell of Na₂S₅(110) on 2 of RbGeI₃(110), with [001] along [001], in 96.0 Å² and 144 atoms; the film is strained by +1.5% and +1.4% in the plane and −1.1% along its normal", "values": {"valence_offset_eV": -0.44, "conduction_offset_eV": 1.98, "work_of_separation_J_per_m2": 0.28, "shortest_distance_across_A": 3.12, "interface_dipole_eV": -0.14, "alignment": "straddling (type I), with the lower conduction edge in RbGeI₃ and the higher valence edge in RbGeI₃"}, "standard_errors": {}, "definitions": {"valence_offset_eV": "The film's valence edge less the substrate's.", "conduction_offset_eV": "The film's conduction edge less the substrate's.", "work_of_separation_J_per_m2": "The energy to part the interface into two relaxed slabs, with the film still strained.", "shortest_distance_across_A": "The shortest distance between an atom of the substrate and one of the film.", "interface_dipole_eV": "How far joining raises the film's levels against the substrate's, from where a common vacuum level puts them."}, "search": ["the learned potential PET-MAD, with D3's dispersion, relaxed 32 placings, and has a work of separation of 0.28 J/m² for this one", "RbGeI₃ ends, before relaxing and in one cell of its face, in I, RbGeI at 2.1 Å (the cut goes through a plane of I₂, and leaves it partly filled, with I)", "Na₂S₅ ends, before relaxing and in one cell of its face, in NaS, S at 0.9 Å, S₃ at 1.5 Å, Na₂ at 2.2 Å (the cut goes through a plane of NaS₂, and leaves it partly filled, with NaS)"], "other_endings": [], "bonding": "shortest distance across 3.12 Å (Na–I, the film's atom first); contacts within 1.17 times their covalent radii and 0.7 Å of both atoms' shortest: Na–I 4.2 per nm² at 3.12–3.52 Å, Na–Ge 1.0 per nm² at 3.24 Å, S–Rb 3.1 per nm² at 3.40–3.70 Å", "structure": {"cell_A": [[5.826, 0.0, 0.0], [0.0, 16.478, 0.0], [0.0, 0.0, 60.48]], "symbols": "I Rb Ge I I I Rb Ge I I I Rb Ge I I I Rb Ge I I I Rb Ge I I I Rb Ge I I I Rb Ge I I I Rb Ge I I I Rb Ge I I I Rb Ge I I I Rb Ge I I I Rb Ge I I S Na S S S S Na Na S S S S S Na Na S S S S S Na Na S S S S S Na Na S S S S S Na Na S S S S S Na Na S S S S S Na Na S S S S S Na Na S S S S S Na Na S S S S S Na Na S S S S S Na Na S S S S Na S", "substrate_atoms": 60, "positions_from_the_learned_potential_A": [[2.94, 2.89, 7.66], [0.01, 4.06, 9.75], [2.96, 0.57, 9.07], [5.8, 0.08, 9.11], [2.91, 5.96, 11.22], [2.92, 1.71, 11.6], [0.0, 0.0, 13.45], [2.91, 4.12, 13.45], [0.0, 4.12, 13.45], [2.91, 2.06, 15.51], [2.91, 6.18, 15.51], [0.0, 4.12, 17.57], [2.91, 0.0, 17.57], [0.0, 0.0, 17.57], [2.91, 6.18, 19.63], [2.91, 2.06, 19.63], [0.0, 0.0, 21.69], [2.91, 4.12, 21.69], [0.0, 4.12, 21.69], [2.91, 2.06, 23.75], [2.91, 6.18, 23.75], [0.0, 4.12, 25.81], [2.91, 0.0, 25.81], [0.0, 0.0, 25.81], [2.92, 5.67, 27.4], [2.92, 1.71, 28.19], [0.06, 16.24, 29.66], [3.11, 4.42, 29.78], [5.82, 4.39, 29.54], [2.63, 6.83, 31.23], [2.94, 11.13, 7.66], [0.01, 12.3, 9.75], [2.96, 8.81, 9.07], [5.8, 8.32, 9.11], [2.91, 14.2, 11.22], [2.92, 9.95, 11.6], [0.0, 8.24, 13.45], [2.91, 12.36, 13.45], [0.0, 12.36, 13.45], [2.91, 10.3, 15.51], [2.91, 14.42, 15.51], [0.0, 12.36, 17.57], [2.91, 8.24, 17.57], [0.0, 8.24, 17.57], [2.91, 14.42, 19.63], [2.91, 10.3, 19.63], [0.0, 8.24, 21.69], [2.91, 12.36, 21.69], [0.0, 12.36, 21.69], [2.91, 10.3, 23.75], [2.91, 14.42, 23.75], [0.0, 12.36, 25.81], [2.91, 8.24, 25.81], [0.0, 8.24, 25.81], [2.96, 14.07, 27.89], [2.82, 10.06, 28.07], [5.59, 8.65, 30.01], [3.06, 12.72, 30.34], [5.81, 12.37, 30.43], [2.99, 14.93, 31.95], [1.92, 3.41, 52.82], [4.22, 1.76, 52.49], [3.52, 4.32, 51.9], [1.02, 2.09, 51.49], [1.79, 13.0, 51.37], [1.98, 0.21, 51.5], [5.63, 14.8, 50.5], [2.73, 6.57, 50.43], [3.36, 12.97, 50.08], [3.57, 0.35, 50.17], [4.24, 11.06, 50.09], [0.45, 4.92, 49.53], [1.72, 8.9, 49.42], [3.91, 3.12, 49.32], [0.98, 11.66, 48.85], [4.72, 5.9, 48.61], [3.35, 9.87, 48.63], [1.37, 3.74, 48.08], [0.79, 14.44, 47.97], [0.45, 1.88, 48.0], [2.71, 0.01, 47.39], [5.6, 8.32, 47.37], [4.97, 14.64, 46.75], [4.65, 2.03, 46.73], [4.05, 12.76, 46.65], [2.04, 6.71, 46.21], [0.74, 10.63, 46.1], [4.43, 4.82, 46.06], [1.51, 13.44, 45.39], [3.66, 7.65, 45.34], [4.95, 11.56, 45.23], [1.14, 5.51, 44.79], [1.74, 16.23, 44.72], [2.05, 3.63, 44.71], [5.61, 1.79, 44.06], [2.7, 10.03, 44.07], [3.34, 16.42, 43.43], [3.66, 3.82, 43.42], [4.26, 14.55, 43.34], [0.43, 8.49, 42.91], [1.74, 12.4, 42.79], [3.88, 6.61, 42.74], [0.96, 15.23, 42.08], [4.66, 9.44, 42.03], [3.34, 13.35, 41.91], [1.34, 7.3, 41.47], [0.74, 1.55, 41.4], [0.43, 5.42, 41.38], [2.7, 3.58, 40.75], [5.61, 11.82, 40.75], [4.97, 1.73, 40.12], [4.65, 5.6, 40.09], [4.05, 16.34, 40.02], [2.04, 10.29, 39.58], [0.74, 14.21, 39.47], [4.43, 8.4, 39.43], [1.51, 0.54, 38.76], [3.66, 11.22, 38.71], [4.95, 15.14, 38.6], [1.14, 9.08, 38.16], [1.74, 3.33, 38.09], [2.08, 7.23, 38.09], [5.63, 5.36, 37.47], [2.71, 13.57, 37.4], [3.39, 3.47, 36.86], [3.71, 7.43, 36.84], [4.28, 1.59, 36.75], [0.5, 12.02, 36.17], [1.76, 15.95, 36.14], [3.97, 10.21, 35.94], [0.99, 2.21, 35.44], [4.71, 12.99, 35.38], [3.37, 0.44, 35.28], [1.41, 10.88, 34.68], [0.64, 4.99, 34.83], [0.53, 8.98, 34.65], [2.7, 7.04, 34.31], [5.73, 15.21, 34.07], [4.85, 5.18, 33.55], [4.77, 8.93, 33.38], [3.8, 3.35, 33.58], [0.44, 1.22, 32.73], [1.23, 3.89, 32.34], [4.45, 2.02, 32.16]], "relaxed_positions_A": [[2.94, 2.89, 7.66], [0.01, 4.06, 9.75], [2.96, 0.57, 9.07], [5.8, 0.08, 9.11], [2.91, 5.96, 11.22], [2.92, 1.71, 11.6], [0.0, 0.0, 13.45], [2.91, 4.12, 13.45], [0.0, 4.12, 13.45], [2.91, 2.06, 15.51], [2.91, 6.18, 15.51], [0.0, 4.12, 17.57], [2.91, 0.0, 17.57], [0.0, 0.0, 17.57], [2.91, 6.18, 19.63], [2.91, 2.06, 19.63], [0.0, 0.0, 21.69], [2.91, 4.12, 21.69], [0.0, 4.12, 21.69], [2.91, 2.06, 23.75], [2.91, 6.18, 23.75], [0.0, 4.12, 25.81], [2.91, 0.0, 25.81], [0.0, 0.0, 25.81], [2.93, 5.68, 27.4], [2.92, 1.71, 28.14], [0.07, 16.25, 29.66], [3.14, 4.42, 29.79], [5.83, 4.34, 29.54], [2.66, 6.8, 31.22], [2.94, 11.13, 7.66], [0.01, 12.3, 9.75], [2.96, 8.81, 9.07], [5.8, 8.32, 9.11], [2.91, 14.2, 11.22], [2.92, 9.95, 11.6], [0.0, 8.24, 13.45], [2.91, 12.36, 13.45], [0.0, 12.36, 13.45], [2.91, 10.3, 15.51], [2.91, 14.42, 15.51], [0.0, 12.36, 17.57], [2.91, 8.24, 17.57], [0.0, 8.24, 17.57], [2.91, 14.42, 19.63], [2.91, 10.3, 19.63], [0.0, 8.24, 21.69], [2.91, 12.36, 21.69], [0.0, 12.36, 21.69], [2.91, 10.3, 23.75], [2.91, 14.42, 23.75], [0.0, 12.36, 25.81], [2.91, 8.24, 25.81], [0.0, 8.24, 25.81], [2.94, 14.08, 27.85], [2.83, 10.04, 28.04], [5.62, 8.65, 30.04], [3.04, 12.77, 30.33], [5.81, 12.41, 30.35], [2.99, 14.97, 31.91], [1.92, 3.38, 52.84], [4.22, 1.73, 52.51], [3.52, 4.28, 51.92], [1.02, 2.05, 51.51], [1.8, 12.97, 51.39], [1.99, 0.18, 51.52], [5.63, 14.76, 50.52], [2.73, 6.54, 50.45], [3.37, 12.94, 50.1], [3.58, 0.31, 50.19], [4.24, 11.03, 50.11], [0.46, 4.89, 49.55], [1.73, 8.86, 49.44], [3.91, 3.08, 49.34], [0.99, 11.62, 48.87], [4.72, 5.87, 48.63], [3.35, 9.84, 48.65], [1.37, 3.71, 48.1], [0.79, 14.4, 47.99], [0.45, 1.84, 48.02], [2.72, -0.03, 47.41], [5.6, 8.28, 47.39], [4.97, 14.6, 46.77], [4.66, 1.99, 46.75], [4.05, 12.73, 46.67], [2.04, 6.68, 46.23], [0.75, 10.6, 46.12], [4.43, 4.79, 46.08], [1.52, 13.41, 45.41], [3.66, 7.61, 45.36], [4.96, 11.53, 45.25], [1.14, 5.47, 44.81], [1.75, 16.2, 44.74], [2.06, 3.6, 44.73], [5.62, 1.76, 44.08], [2.7, 9.99, 44.09], [3.34, 16.38, 43.45], [3.66, 3.78, 43.44], [4.26, 14.51, 43.36], [0.44, 8.45, 42.93], [1.74, 12.37, 42.81], [3.88, 6.57, 42.76], [0.97, 15.2, 42.1], [4.66, 9.41, 42.05], [3.34, 13.32, 41.93], [1.35, 7.26, 41.49], [0.75, 1.51, 41.42], [0.43, 5.39, 41.4], [2.7, 3.54, 40.77], [5.61, 11.79, 40.77], [4.97, 1.7, 40.14], [4.66, 5.57, 40.11], [4.05, 16.31, 40.04], [2.04, 10.25, 39.6], [0.75, 14.17, 39.49], [4.43, 8.36, 39.45], [1.52, 0.51, 38.78], [3.66, 11.19, 38.73], [4.96, 15.1, 38.62], [1.14, 9.05, 38.18], [1.75, 3.3, 38.11], [2.1, 7.21, 38.12], [5.64, 5.35, 37.49], [2.71, 13.53, 37.41], [3.39, 3.45, 36.87], [3.72, 7.41, 36.85], [4.28, 1.58, 36.76], [0.48, 12.01, 36.15], [1.75, 15.95, 36.15], [3.95, 10.21, 35.95], [0.96, 2.22, 35.47], [4.68, 13.0, 35.35], [3.35, 0.46, 35.27], [1.4, 10.87, 34.67], [0.64, 5.01, 34.82], [0.51, 8.98, 34.66], [2.7, 7.09, 34.35], [5.71, 15.25, 34.13], [4.85, 5.21, 33.53], [4.77, 8.91, 33.34], [3.8, 3.38, 33.61], [0.42, 1.26, 32.69], [1.26, 3.91, 32.37], [4.41, 2.06, 32.15]], "largest_force_eV_per_A": 0.049}, "notes_on_the_results": {"warnings": ["RbGeI₃'s bare levels, and so the dipole, are those of its partly filled plane, and may be far from a real surface's. So may the line-up, where the crystals hardly bond.", "Na₂S₅'s bare levels, and so the dipole, are those of its partly filled plane, and may be far from a real surface's. So may the line-up, where the crystals hardly bond.", "In the joined cell, through much of the slab of RbGeI₃, some distances between neighbours have changed by about 0.3 Å beyond any strain, so it may no longer have the structure that is named."]}, "run_times": ["structure search with the learned potential PET-MAD and D3 (144 atoms): 272 s on 16 vCPUs (AMD EPYC).", "r²SCAN+rVV10 potentials and edges of a bulk crystal in our DFT code, 2 runs (5 to 28 atoms): 12 s each on 16 vCPUs (AMD EPYC, Intel Xeon).", "HSE06 band edges of a bulk crystal in our DFT code (5 atoms): 18 s on 16 vCPUs (AMD EPYC).", "HSE06 band edges of a bulk crystal in our DFT code (28 atoms): 9 s on 60 vCPUs (AMD EPYC).", "r²SCAN+rVV10 relaxation of a slab in our DFT code, 3 runs (60 to 144 atoms): 107 to 386 s each on 16 vCPUs (AMD EPYC, Intel Xeon).", "r²SCAN+rVV10 single point of a slab in our DFT code, 3 runs (60 to 144 atoms): 39 to 209 s each on 16 vCPUs (Intel Xeon)."]}